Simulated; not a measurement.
{"material": "R-3m CdCN₂(11-20) on I4₁/amd YVO₄(100)", "family": "junctions of semiconductors and insulators", "design": {"substrate": "YVO4", "film": "CdCN2", "fit": 1}, "method": "One abrupt interface between two stoichiometric slabs in vacuum, at 0 K, with the film strained to the substrate. Indices are on the axes of each space group's standard setting. Each crystal was relaxed beforehand in r²SCAN+rVV10 in VASP. The learned potential PET-MAD ranked its faces and endings, and with D3 chose the arrangement, and but for magnetic metals and some other magnets set the film's thinning and inner displacements and each slab's far face, which DFT holds as they are. r²SCAN+rVV10 in our DFT code (PAW, 480 eV, dipole correction) relaxed up to 6 Å on each side of the interface, and the same atoms of each slab alone, for up to three pairs of endings. The values are those of the pair with the highest work of separation less the cost of its two cuts, which is the potential's less what the bare slabs gain in DFT. Band edges are those of the unstrained bulk crystals in HSE06, plus any spin–orbit shift from r²SCAN in VASP, lined up by the atoms' potentials in each slab's middle, and followed to the interface along any field there.", "check_against_measurements": {"summary": "The valence offsets were compared with published measurements on 103 pairs, whatever face was measured, and the conduction offsets on 40, many of them derived from measured gaps. They were 0.91 and 0.93 eV off (root mean square). Half of the valence offsets were within 0.38 eV, but 19 missed by over 1 eV, and the worst by 3.9 eV. Sorted afterwards, those with a face that is said to be made neutral by a partly filled plane, or with a warning of a field, did no better than predicting no change, and those with a gap of over 6 eV were about 1.2 eV off. The work and the dipole are unchecked. About a fifth of the library was added after this comparison: most of its magnets, ordered alloys and semimetals, every crystal of over 24 atoms, and those with Pr, Nd or a noble gas.", "properties": {"valence offset": {"bar": "missed, with a mean error in a change of 0.92 eV, against a bar of 0.35 and 1.76 for predicting no change", "least_change_taken_as_resolved": "0.95 eV"}, "conduction offset": {"bar": "missed, with a mean error in a change of 0.70 eV, against a bar of 0.35 and 1.42 for predicting no change", "least_change_taken_as_resolved": "0.95 eV"}}}, "known_limit": "Our DFT code often warns that a k-mesh, which is shifted off Γ, lacks the crystal's symmetry. For 107 bulk crystals with that warning, the HSE06 gaps were within 0.1 eV of VASP's. Its effect on the slabs is untested.", "warnings": ["Nothing tests how far the two crystals would react in time, or whether this interface could be grown. Other faces, endings or oxygen contents can give very different values."], "caution": "Some of these results are doubtful; see the notes after them.", "substrate": {"formula": "YVO4", "space_group": "I4_1/amd", "lattice_lengths_A": [7.104, 7.104, 6.284], "face": "(100)", "cells_in_the_ending": 1, "outer_planes_before_relaxing": "O₂, Y₂V₂O₄ at 1.3 Å, O₂ at 2.6 Å", "on_the_relaxed_bare_face": "each element's outermost atom lies at a depth of 0.0 Å for O, 1.2 Å for V and 1.3 Å for Y", "hse06_gap_eV": 4.45, "r2scan_rvv10_gap_without_spin_orbit_coupling_eV": 3.3, "spin_orbit_coupling_included": true, "bare_ionisation_energy_eV": 8.65, "bare_electron_affinity_eV": 4.2}, "film": {"formula": "CdCN2", "space_group": "R-3m", "lattice_lengths_A": [3.533, 3.533, 14.586], "face": "(11-20)", "cells_in_the_ending": 1, "outer_planes_before_relaxing": "CdCN₂, CdCN₂ at 1.8 Å", "on_the_relaxed_bare_face": "each element's outermost atom lies at a depth of 0.0 Å for C, 0.0 Å for N and 0.2 Å for Cd", "note": "The lattice lengths are the unstrained crystal's, and the bare levels the strained film's.", "hse06_gap_eV": 3.6, "r2scan_rvv10_gap_without_spin_orbit_coupling_eV": 2.73, "spin_orbit_coupling_included": true, "bare_ionisation_energy_eV": 5.58, "bare_electron_affinity_eV": 1.99}, "fit": "3 cells of CdCN₂(11-20) on 2 of YVO₄(100), with [1-100] along [001], in 89.3 Å² and 276 atoms; the film is strained by +2.7% and −2.6% in the plane and +0.3% along its normal", "values": {"valence_offset_eV": 2.15, "conduction_offset_eV": 1.29, "work_of_separation_J_per_m2": 0.63, "shortest_distance_across_A": 2.16, "interface_dipole_eV": -0.92, "alignment": "staggered (type II), with the lower conduction edge in YVO₄ and the higher valence edge in CdCN₂"}, "standard_errors": {}, "definitions": {"valence_offset_eV": "The film's valence edge less the substrate's.", "conduction_offset_eV": "The film's conduction edge less the substrate's.", "work_of_separation_J_per_m2": "The energy to part the interface into two relaxed slabs, with the film still strained.", "shortest_distance_across_A": "The shortest distance between an atom of the substrate and one of the film.", "interface_dipole_eV": "How far joining raises the film's levels against the substrate's, from where a common vacuum level puts them."}, "search": ["the learned potential PET-MAD, with D3's dispersion, relaxed 32 placings, and has a work of separation of 0.65 J/m² for this one", "YVO₄ ends, before relaxing and in one cell of its face, in O₂, Y₂V₂O₄ at 1.3 Å, O₂ at 2.6 Å", "CdCN₂ ends, before relaxing and in one cell of its face, in CdCN₂, CdCN₂ at 1.8 Å"], "other_endings": [], "bonding": "shortest distance across 2.16 Å (Cd–O, the film's atom first); contacts within 1.17 times their covalent radii and 0.7 Å of both atoms' shortest: Cd–O 2.2 per nm² at 2.16–2.45 Å, N–Y 2.2 per nm² at 2.41–2.43 Å", "structure": {"cell_A": [[6.284, 0.0, 0.0], [0.0, 14.208, 0.0], [0.0, 0.0, 53.76]], "symbols": "O O Y Y V V O O O O O O O O Y Y V V O O O O O O O O Y Y V V O O O O O O O O Y Y V V O O O O O O O O Y Y V V O O O O O O O O Y Y V V O O O O O O O O Y Y V V O O O O O O O O Y Y V V O O O O O O O O Y Y V V O O O O O O O O Y Y V V O O O O O O O O Y Y V V O O O O O O O O Y Y V V O O O O O O Cd C N N Cd C N N Cd C N N Cd C N N Cd C N N Cd C N N Cd C N N Cd C N N Cd C N N Cd C N N Cd C N N Cd C N N Cd C N N Cd C N N Cd C N N Cd C N N Cd C N N Cd C N N Cd C N N Cd C N N Cd C N N Cd C N N Cd C N N Cd C N N Cd C N N Cd C N N Cd C N N Cd C N N Cd C N N Cd C N N Cd C N N Cd C N N Cd C N N", "substrate_atoms": 144, "positions_from_the_learned_potential_A": [[5.12, 3.55, 6.9], [5.88, 0.0, 6.9], [1.53, 14.2, 8.23], [3.18, 3.55, 8.23], [6.28, 3.55, 8.09], [4.73, 14.21, 8.09], [1.14, 2.25, 8.04], [3.58, 1.3, 8.04], [1.14, 4.85, 8.03], [3.58, 5.8, 8.04], [5.78, 14.2, 9.47], [5.22, 3.55, 9.47], [2.04, 14.2, 10.41], [2.68, 3.55, 10.41], [4.73, 3.55, 11.69], [6.27, 14.21, 11.69], [3.14, 14.21, 11.72], [1.58, 3.55, 11.72], [4.23, 5.8, 11.73], [0.48, 4.86, 11.72], [4.23, 1.31, 11.72], [0.49, 2.24, 11.72], [2.67, 3.55, 13.02], [2.05, 0.0, 13.02], [5.19, 3.55, 13.95], [5.81, 0.0, 13.95], [1.57, 0.0, 15.26], [3.14, 3.55, 15.26], [0.0, 3.55, 15.26], [4.71, 0.0, 15.26], [1.09, 2.24, 15.26], [3.62, 1.31, 15.26], [1.09, 4.87, 15.26], [3.62, 5.79, 15.26], [5.81, 0.0, 16.57], [5.19, 3.55, 16.57], [2.05, 0.0, 17.5], [2.67, 3.55, 17.5], [4.71, 3.55, 18.81], [0.0, 0.0, 18.81], [3.14, 0.0, 18.81], [1.57, 3.55, 18.81], [4.24, 5.79, 18.81], [0.48, 4.87, 18.81], [4.24, 1.31, 18.81], [0.48, 2.24, 18.81], [2.67, 3.55, 20.13], [2.05, 0.0, 20.13], [5.19, 3.55, 21.05], [5.81, 0.0, 21.05], [1.57, 0.0, 22.34], [3.12, 3.56, 22.39], [6.26, 3.55, 22.38], [4.71, 14.2, 22.35], [1.07, 2.24, 22.4], [3.62, 1.31, 22.37], [1.07, 4.86, 22.37], [3.61, 5.79, 22.32], [5.82, 14.17, 23.66], [5.16, 3.58, 23.69], [2.08, 14.13, 24.59], [2.62, 3.62, 24.64], [4.61, 3.54, 25.97], [6.28, 14.18, 25.82], [3.13, 14.18, 25.93], [1.5, 3.52, 25.94], [4.24, 5.79, 26.0], [0.37, 4.84, 26.15], [4.22, 1.27, 25.92], [0.4, 2.2, 25.83], [2.51, 3.4, 27.23], [1.93, 7.07, 27.04], [5.12, 10.65, 6.9], [5.88, 7.1, 6.9], [1.53, 7.1, 8.23], [3.18, 10.65, 8.23], [6.28, 10.65, 8.09], [4.73, 7.1, 8.09], [1.14, 9.35, 8.04], [3.58, 8.4, 8.04], [1.14, 11.95, 8.03], [3.58, 12.9, 8.04], [5.78, 7.1, 9.47], [5.22, 10.66, 9.47], [2.04, 7.1, 10.41], [2.68, 10.66, 10.41], [4.73, 10.66, 11.69], [6.27, 7.1, 11.69], [3.14, 7.1, 11.72], [1.58, 10.66, 11.72], [4.23, 12.9, 11.73], [0.48, 11.96, 11.72], [4.23, 8.41, 11.72], [0.49, 9.35, 11.72], [2.67, 10.66, 13.02], [2.05, 7.1, 13.02], [5.19, 10.66, 13.95], [5.81, 7.1, 13.95], [1.57, 7.1, 15.26], [3.14, 10.66, 15.26], [0.0, 10.66, 15.26], [4.71, 7.1, 15.26], [1.09, 9.34, 15.26], [3.62, 8.42, 15.26], [1.09, 11.97, 15.26], [3.62, 12.89, 15.26], [5.81, 7.1, 16.57], [5.19, 10.66, 16.57], [2.05, 7.1, 17.5], [2.67, 10.66, 17.5], [4.71, 10.66, 18.81], [0.0, 7.1, 18.81], [3.14, 7.1, 18.81], [1.57, 10.66, 18.81], [4.24, 12.89, 18.81], [0.48, 11.97, 18.81], [4.24, 8.42, 18.81], [0.48, 9.34, 18.81], [2.67, 10.66, 20.13], [2.05, 7.1, 20.13], [5.19, 10.66, 21.05], [5.81, 7.1, 21.05], [1.56, 7.1, 22.33], [3.13, 10.65, 22.38], [6.28, 10.66, 22.37], [4.7, 7.1, 22.33], [1.09, 9.35, 22.38], [3.62, 8.42, 22.33], [1.09, 11.96, 22.37], [3.62, 12.9, 22.34], [5.8, 7.1, 23.65], [5.19, 10.67, 23.68], [2.11, 7.12, 24.52], [2.72, 10.64, 24.66], [4.77, 10.64, 25.95], [0.03, 7.09, 25.77], [3.13, 7.11, 25.9], [1.62, 10.63, 25.98], [4.26, 12.9, 26.06], [0.52, 11.96, 25.95], [4.3, 8.4, 26.12], [0.51, 9.33, 25.9], [2.71, 10.6, 27.28], [1.94, 0.04, 27.17], [2.09, 14.07, 46.62], [6.28, 11.7, 46.86], [0.26, 12.9, 46.84], [6.02, 10.5, 46.84], [5.23, 14.07, 45.21], [3.14, 11.7, 45.01], [3.26, 12.92, 45.0], [3.02, 10.48, 45.0], [2.09, 14.06, 43.26], [6.28, 11.7, 43.33], [0.03, 12.92, 43.33], [6.25, 10.47, 43.33], [5.23, 14.06, 41.55], [3.14, 11.7, 41.55], [3.21, 12.92, 41.55], [3.07, 10.47, 41.55], [2.09, 14.06, 39.78], [6.28, 11.7, 39.78], [0.06, 12.92, 39.78], [6.21, 10.47, 39.78], [5.23, 14.06, 38.0], [3.14, 11.7, 38.0], [3.21, 12.92, 38.0], [3.07, 10.47, 38.0], [2.09, 14.06, 36.23], [6.28, 11.7, 36.23], [0.06, 12.92, 36.23], [6.21, 10.47, 36.23], [5.23, 14.06, 34.46], [3.14, 11.7, 34.46], [3.21, 12.92, 34.46], [3.07, 10.47, 34.46], [2.1, 14.07, 32.73], [6.25, 11.69, 32.66], [0.02, 12.9, 32.71], [6.2, 10.46, 32.63], [5.26, 14.06, 30.81], [3.08, 11.74, 30.98], [3.2, 12.96, 30.95], [2.98, 10.52, 31.02], [3.83, 9.48, 29.09], [5.92, 11.75, 28.82], [0.11, 12.78, 29.27], [5.45, 10.72, 28.32], [0.0, 4.6, 46.62], [4.19, 2.23, 46.86], [4.45, 3.43, 46.84], [3.92, 1.03, 46.84], [3.14, 4.59, 45.21], [1.04, 2.23, 45.01], [1.16, 3.44, 45.0], [0.93, 1.01, 45.0], [6.28, 4.59, 43.26], [4.19, 2.22, 43.33], [4.22, 3.45, 43.33], [4.15, 1.0, 43.33], [3.14, 4.59, 41.55], [1.04, 2.22, 41.55], [1.11, 3.45, 41.55], [0.98, 1.0, 41.55], [6.28, 4.59, 39.78], [4.18, 2.22, 39.78], [4.25, 3.45, 39.78], [4.12, 1.0, 39.78], [3.14, 4.59, 38.0], [1.04, 2.22, 38.0], [1.11, 3.45, 38.0], [0.98, 1.0, 38.0], [6.28, 4.59, 36.23], [4.18, 2.22, 36.23], [4.25, 3.45, 36.23], [4.12, 1.0, 36.23], [3.14, 4.59, 34.46], [1.04, 2.22, 34.46], [1.11, 3.45, 34.46], [0.98, 1.0, 34.46], [0.01, 4.62, 32.66], [4.22, 2.24, 32.67], [4.27, 3.47, 32.62], [4.17, 1.02, 32.73], [3.22, 4.63, 30.98], [1.11, 2.19, 31.0], [1.19, 3.41, 31.04], [1.02, 0.97, 30.97], [2.13, 14.08, 29.3], [4.62, 2.21, 28.88], [5.14, 3.17, 28.31], [4.09, 1.24, 29.4], [4.19, 9.33, 46.62], [2.09, 6.96, 46.86], [2.36, 8.16, 46.84], [1.83, 5.77, 46.84], [1.05, 9.33, 45.21], [5.23, 6.96, 45.01], [5.35, 8.18, 45.0], [5.12, 5.75, 45.0], [4.19, 9.33, 43.26], [2.09, 6.96, 43.33], [2.13, 8.19, 43.33], [2.06, 5.73, 43.33], [1.04, 9.33, 41.55], [5.23, 6.96, 41.55], [5.3, 8.18, 41.55], [5.17, 5.73, 41.55], [4.18, 9.33, 39.78], [2.09, 6.96, 39.78], [2.16, 8.18, 39.78], [2.03, 5.73, 39.78], [1.04, 9.33, 38.0], [5.23, 6.96, 38.0], [5.3, 8.18, 38.0], [5.17, 5.73, 38.0], [4.18, 9.33, 36.23], [2.09, 6.96, 36.23], [2.16, 8.18, 36.23], [2.03, 5.73, 36.23], [1.04, 9.33, 34.46], [5.23, 6.96, 34.46], [5.3, 8.18, 34.46], [5.17, 5.73, 34.46], [4.16, 9.3, 32.66], [2.09, 6.96, 32.78], [2.12, 8.18, 32.78], [2.06, 5.74, 32.77], [0.96, 9.28, 30.99], [5.23, 6.97, 30.78], [5.2, 8.19, 30.79], [5.26, 5.73, 30.78], [0.33, 4.49, 29.13], [2.1, 6.94, 29.48], [2.14, 8.16, 29.52], [2.07, 5.72, 29.46]], "relaxed_positions_A": [[5.12, 3.55, 6.9], [5.88, 0.0, 6.9], [1.53, 14.2, 8.23], [3.18, 3.55, 8.23], [6.28, 3.55, 8.09], [4.73, 14.21, 8.09], [1.14, 2.25, 8.04], [3.58, 1.3, 8.04], [1.14, 4.85, 8.03], [3.58, 5.8, 8.04], [5.78, 14.2, 9.47], [5.22, 3.55, 9.47], [2.04, 14.2, 10.41], [2.68, 3.55, 10.41], [4.73, 3.55, 11.69], [6.27, 14.21, 11.69], [3.14, 14.21, 11.72], [1.58, 3.55, 11.72], [4.23, 5.8, 11.73], [0.48, 4.86, 11.72], [4.23, 1.31, 11.72], [0.49, 2.24, 11.72], [2.67, 3.55, 13.02], [2.05, 0.0, 13.02], [5.19, 3.55, 13.95], [5.81, 0.0, 13.95], [1.57, 0.0, 15.26], [3.14, 3.55, 15.26], [0.0, 3.55, 15.26], [4.71, 0.0, 15.26], [1.09, 2.24, 15.26], [3.62, 1.31, 15.26], [1.09, 4.87, 15.26], [3.62, 5.79, 15.26], [5.81, 0.0, 16.57], [5.19, 3.55, 16.57], [2.05, 0.0, 17.5], [2.67, 3.55, 17.5], [4.71, 3.55, 18.81], [0.0, 0.0, 18.81], [3.14, 0.0, 18.81], [1.57, 3.55, 18.81], [4.24, 5.79, 18.81], [0.48, 4.87, 18.81], [4.24, 1.31, 18.81], [0.48, 2.24, 18.81], [2.67, 3.55, 20.13], [2.05, 0.0, 20.13], [5.19, 3.55, 21.05], [5.81, 0.0, 21.05], [1.57, -0.0, 22.35], [3.12, 3.55, 22.4], [6.26, 3.55, 22.38], [4.71, 14.2, 22.36], [1.08, 2.24, 22.39], [3.63, 1.31, 22.37], [1.07, 4.86, 22.37], [3.61, 5.79, 22.31], [5.82, 14.17, 23.67], [5.17, 3.57, 23.69], [2.09, 14.14, 24.59], [2.64, 3.61, 24.63], [4.63, 3.53, 25.98], [6.28, 14.17, 25.84], [3.13, 14.17, 25.94], [1.5, 3.51, 25.93], [4.22, 5.78, 26.01], [0.38, 4.83, 26.12], [4.22, 1.26, 25.93], [0.42, 2.18, 25.82], [2.52, 3.4, 27.23], [1.91, 7.07, 27.04], [5.12, 10.65, 6.9], [5.88, 7.1, 6.9], [1.53, 7.1, 8.23], [3.18, 10.65, 8.23], [6.28, 10.65, 8.09], [4.73, 7.1, 8.09], [1.14, 9.35, 8.04], [3.58, 8.4, 8.04], [1.14, 11.95, 8.03], [3.58, 12.9, 8.04], [5.78, 7.1, 9.47], [5.22, 10.66, 9.47], [2.04, 7.1, 10.41], [2.68, 10.66, 10.41], [4.73, 10.66, 11.69], [6.27, 7.1, 11.69], [3.14, 7.1, 11.72], [1.58, 10.66, 11.72], [4.23, 12.9, 11.73], [0.48, 11.96, 11.72], [4.23, 8.41, 11.72], [0.49, 9.35, 11.72], [2.67, 10.66, 13.02], [2.05, 7.1, 13.02], [5.19, 10.66, 13.95], [5.81, 7.1, 13.95], [1.57, 7.1, 15.26], [3.14, 10.66, 15.26], [0.0, 10.66, 15.26], [4.71, 7.1, 15.26], [1.09, 9.34, 15.26], [3.62, 8.42, 15.26], [1.09, 11.97, 15.26], [3.62, 12.89, 15.26], [5.81, 7.1, 16.57], [5.19, 10.66, 16.57], [2.05, 7.1, 17.5], [2.67, 10.66, 17.5], [4.71, 10.66, 18.81], [0.0, 7.1, 18.81], [3.14, 7.1, 18.81], [1.57, 10.66, 18.81], [4.24, 12.89, 18.81], [0.48, 11.97, 18.81], [4.24, 8.42, 18.81], [0.48, 9.34, 18.81], [2.67, 10.66, 20.13], [2.05, 7.1, 20.13], [5.19, 10.66, 21.05], [5.81, 7.1, 21.05], [1.56, 7.1, 22.34], [3.13, 10.65, 22.39], [6.28, 10.66, 22.37], [4.69, 7.1, 22.34], [1.09, 9.35, 22.37], [3.62, 8.42, 22.33], [1.1, 11.96, 22.37], [3.63, 12.89, 22.34], [5.79, 7.09, 23.65], [5.19, 10.66, 23.68], [2.11, 7.11, 24.52], [2.71, 10.63, 24.65], [4.75, 10.64, 25.96], [0.01, 7.08, 25.79], [3.12, 7.1, 25.91], [1.61, 10.62, 25.97], [4.26, 12.89, 26.05], [0.51, 11.95, 25.93], [4.28, 8.39, 26.13], [0.49, 9.31, 25.89], [2.68, 10.59, 27.27], [1.94, 0.03, 27.17], [2.1, 14.07, 46.63], [6.29, 11.7, 46.86], [0.27, 12.9, 46.84], [6.02, 10.5, 46.85], [5.24, 14.07, 45.22], [3.14, 11.7, 45.01], [3.26, 12.92, 45.0], [3.03, 10.49, 45.0], [2.09, 14.07, 43.26], [6.29, 11.7, 43.33], [0.04, 12.93, 43.33], [6.25, 10.47, 43.33], [5.24, 14.07, 41.55], [3.14, 11.7, 41.55], [3.21, 12.92, 41.55], [3.08, 10.47, 41.55], [2.09, 14.07, 39.78], [6.28, 11.7, 39.78], [0.07, 12.92, 39.78], [6.22, 10.47, 39.78], [5.24, 14.07, 38.01], [3.14, 11.7, 38.01], [3.21, 12.92, 38.01], [3.08, 10.47, 38.01], [2.09, 14.07, 36.24], [6.28, 11.7, 36.24], [0.07, 12.92, 36.24], [6.22, 10.47, 36.24], [5.24, 14.07, 34.46], [3.14, 11.7, 34.46], [3.21, 12.92, 34.46], [3.08, 10.47, 34.46], [2.1, 14.07, 32.74], [6.26, 11.69, 32.66], [0.01, 12.91, 32.7], [6.22, 10.46, 32.62], [5.24, 14.07, 30.82], [3.09, 11.74, 30.98], [3.19, 12.97, 30.94], [3.01, 10.53, 31.03], [3.85, 9.47, 29.11], [5.88, 11.78, 28.8], [0.09, 12.8, 29.24], [5.4, 10.75, 28.3], [0.0, 4.6, 46.63], [4.19, 2.23, 46.86], [4.46, 3.43, 46.84], [3.93, 1.03, 46.85], [3.14, 4.6, 45.22], [1.05, 2.23, 45.01], [1.16, 3.45, 45.0], [0.93, 1.02, 45.0], [6.28, 4.6, 43.26], [4.19, 2.23, 43.33], [4.23, 3.46, 43.33], [4.16, 1.0, 43.33], [3.14, 4.6, 41.55], [1.05, 2.23, 41.55], [1.11, 3.45, 41.55], [0.98, 1.0, 41.55], [6.28, 4.6, 39.78], [4.19, 2.23, 39.78], [4.26, 3.45, 39.78], [4.12, 1.0, 39.78], [3.14, 4.6, 38.01], [1.05, 2.23, 38.01], [1.11, 3.45, 38.01], [0.98, 1.0, 38.01], [6.28, 4.6, 36.24], [4.19, 2.23, 36.24], [4.26, 3.45, 36.24], [4.12, 1.0, 36.24], [3.14, 4.6, 34.46], [1.05, 2.23, 34.46], [1.11, 3.45, 34.46], [0.98, 1.0, 34.46], [0.01, 4.62, 32.69], [4.21, 2.24, 32.67], [4.25, 3.47, 32.62], [4.18, 1.02, 32.72], [3.21, 4.62, 31.0], [1.08, 2.2, 31.01], [1.16, 3.42, 31.04], [1.01, 0.97, 30.97], [2.11, 14.1, 29.31], [4.61, 2.23, 28.89], [5.17, 3.16, 28.3], [4.05, 1.29, 29.43], [4.19, 9.34, 46.63], [2.1, 6.97, 46.86], [2.36, 8.17, 46.84], [1.83, 5.77, 46.85], [1.05, 9.33, 45.22], [5.24, 6.97, 45.01], [5.35, 8.18, 45.0], [5.12, 5.75, 45.0], [4.19, 9.33, 43.26], [2.1, 6.96, 43.33], [2.13, 8.19, 43.33], [2.06, 5.74, 43.33], [1.05, 9.33, 41.55], [5.24, 6.96, 41.55], [5.3, 8.19, 41.55], [5.17, 5.74, 41.55], [4.19, 9.33, 39.78], [2.09, 6.96, 39.78], [2.16, 8.19, 39.78], [2.03, 5.74, 39.78], [1.05, 9.33, 38.01], [5.24, 6.96, 38.01], [5.3, 8.19, 38.01], [5.17, 5.74, 38.01], [4.19, 9.33, 36.24], [2.09, 6.96, 36.24], [2.16, 8.19, 36.24], [2.03, 5.74, 36.24], [1.05, 9.33, 34.46], [5.24, 6.96, 34.46], [5.3, 8.19, 34.46], [5.17, 5.74, 34.46], [4.17, 9.31, 32.68], [2.1, 6.96, 32.79], [2.14, 8.19, 32.79], [2.06, 5.74, 32.77], [0.98, 9.27, 31.02], [5.24, 6.97, 30.79], [5.2, 8.2, 30.79], [5.27, 5.74, 30.79], [0.32, 4.51, 29.14], [2.12, 6.94, 29.5], [2.17, 8.15, 29.54], [2.07, 5.71, 29.46]], "largest_force_eV_per_A": 0.044}, "notes_on_the_results": {"warnings": ["The joined cell has rearranged, moving an atom of N in CdCN₂ by 1.3 Å, and another search could end elsewhere."]}, "run_times": ["structure search with the learned potential PET-MAD and D3 (276 atoms): 1,140 s on 16 vCPUs (AMD EPYC).", "r²SCAN+rVV10 potentials and edges of a bulk crystal in our DFT code, 2 runs (4 to 12 atoms): 4 to 9 s each on 16 vCPUs (AMD EPYC).", "HSE06 band edges of a bulk crystal in our DFT code, 2 runs (4 to 12 atoms): 6 to 21 s each on 16 vCPUs (AMD EPYC, Intel Xeon).", "r²SCAN+rVV10 relaxation of a slab in our DFT code, 3 runs (132 to 276 atoms): 219 to 1,408 s each on 16 vCPUs (Intel Xeon).", "r²SCAN+rVV10 single point of a slab in our DFT code, 3 runs (132 to 276 atoms): 82 to 470 s each on 16 vCPUs (Intel Xeon)."]}